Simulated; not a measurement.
{"series": "Au clusters on bare MgO(100)", "what_changes": "the number of atoms", "about": "These values are gathered from the members' own records, and the series may have further members that aren't given here. A pair of members is compared in the methods that have both. The methods disagree on it if two put it in opposite orders, each by more than any stated margin, and it's otherwise too close to tell if one is within that margin. Signs are counted likewise. A percentage is null where the mean size is within the margin. Agreement between methods doesn't show that they're right.", "quantities": [{"quantity": "binding of the last atom, against a lone adatom, in eV", "methods_and_checks": ["Slab DFT in our DFT code, on the lowest flat and heaped clusters that a search with learned potentials and DFT found. Each semilocal method relaxed those, and any hybrid's or VASP's values are single points. A positive binding is a gain. One that breaks or much stretches a bond of the slab counts as reacted, and is used only where no other was found, or where most clusters react. A cluster is heaped if an atom sits on top of others, or stands over 1.2 Å above one and clearly further from the slab, so an upright one counts. Any other is called flat, and can be tilted, puckered or even three-dimensional. Either may be a saddle. This method missed our own marks against measurements. In r²SCAN+rVV10, dimers' binding on metals had a median error of 47% (0.09 eV; always guessing the measured median gives 34%), too strong in 6 of 14, with the right sign in 10 of 11 changes over 0.1 eV. Lone atoms' binding, nearly all on metals, had a median error of 26% (0.53 eV; always guessing the measured median gives 15%), too strong in 21 of 26, with the right sign in 48 of 62 changes over 0.1 eV. Whether the flat cluster of six is the lower gave the observed wetting in 50 of 59 pairs, and wrongly said 'wets' in 9 and 'does not wet' in 0, while guessing that metals alone are wetted gets 50. No nitride, silica or passivated face was among these. The search can miss a form's lowest cluster, and the slab, its mesh or a sheet's cell can be too small. A search of twice the effort from another seed, on 25 random pairs whose surface mostly stays intact, ended over 0.1 eV lower for 8 of 129 structures and as much higher for 1 (by at most 1.2 eV, or 11% of that one's binding against free atoms). It found 6 forms that the first hadn't, and missed 3. With a denser mesh (and a metal one layer thicker) or a wider sheet, the binding per atom of 12 clusters of four against free atoms moved by at most 0.09 eV (2%). Heaped less flat moved by at most 0.11 eV (10% of its mean size), but for one case whose new search missed the lowest heap, by 2.0 eV."], "members": [{"member": "2 atoms", "r²SCAN+rVV10": 1.75, "PBEsol": 2.06, "rev-vdW-DF2": 1.9, "HSE06+D3(BJ)": 1.78}, {"member": "3 atoms", "note": "Its flat form's atoms differ in height by 1.2 Å, so that form isn't a level layer. Its own record lists doubts.", "r²SCAN+rVV10": 0.69, "PBEsol": 0.79, "rev-vdW-DF2": 0.62}, {"member": "4 atoms", "note": "Its flat form's atoms differ in height by 1.0 Å, so that form isn't a level layer. Its own record lists doubts.", "r²SCAN+rVV10": 1.93, "PBEsol": 2.09, "rev-vdW-DF2": 1.94}, {"member": "5 atoms", "note": "Its flat form's atoms differ in height by 1.0 Å, so that form isn't a level layer. Its own record lists doubts.", "r²SCAN+rVV10": 0.94, "PBEsol": 1.16, "rev-vdW-DF2": 0.86}, {"member": "6 atoms", "note": "Its flat form's atoms differ in height by 1.0 Å, so that form isn't a level layer. Its own record lists doubts.", "r²SCAN+rVV10": 2.2, "PBEsol": 2.42, "rev-vdW-DF2": 2.17}], "agreement": {"margin": 0.05, "all methods": {"on_each_member's_sign": {"agree": 5, "disagree": 0}, "on_each_pair's_order": {"agree": 9, "disagree": 0, "too_close_to_tell": 1}}, "PBEsol against r²SCAN+rVV10": {"on_each_member's_sign": {"agree": 5, "disagree": 0}, "on_each_pair's_order": {"agree": 9, "disagree": 0, "too_close_to_tell": 1}, "mean_difference": 0.202, "mean_absolute_difference_as_percent_of_the_mean_size": 13.4, "mean_absolute_difference_in_changes_between_members_as_percent_of_their_mean_size": 12.0}, "rev-vdW-DF2 against r²SCAN+rVV10": {"on_each_member's_sign": {"agree": 5, "disagree": 0}, "on_each_pair's_order": {"agree": 9, "disagree": 0, "too_close_to_tell": 1}, "mean_difference": -0.004, "mean_absolute_difference_as_percent_of_the_mean_size": 4.5, "mean_absolute_difference_in_changes_between_members_as_percent_of_their_mean_size": 13.5}}}, {"quantity": "energy per atom over the bulk metal, in eV", "methods_and_checks": ["Slab DFT in our DFT code, on the lowest flat and heaped clusters that a search with learned potentials and DFT found. Each semilocal method relaxed those, and any hybrid's or VASP's values are single points. A positive binding is a gain. One that breaks or much stretches a bond of the slab counts as reacted, and is used only where no other was found, or where most clusters react. A cluster is heaped if an atom sits on top of others, or stands over 1.2 Å above one and clearly further from the slab, so an upright one counts. Any other is called flat, and can be tilted, puckered or even three-dimensional. Either may be a saddle. This method missed our own marks against measurements. In r²SCAN+rVV10, dimers' binding on metals had a median error of 47% (0.09 eV; always guessing the measured median gives 34%), too strong in 6 of 14, with the right sign in 10 of 11 changes over 0.1 eV. Lone atoms' binding, nearly all on metals, had a median error of 26% (0.53 eV; always guessing the measured median gives 15%), too strong in 21 of 26, with the right sign in 48 of 62 changes over 0.1 eV. Whether the flat cluster of six is the lower gave the observed wetting in 50 of 59 pairs, and wrongly said 'wets' in 9 and 'does not wet' in 0, while guessing that metals alone are wetted gets 50. No nitride, silica or passivated face was among these. The search can miss a form's lowest cluster, and the slab, its mesh or a sheet's cell can be too small. A search of twice the effort from another seed, on 25 random pairs whose surface mostly stays intact, ended over 0.1 eV lower for 8 of 129 structures and as much higher for 1 (by at most 1.2 eV, or 11% of that one's binding against free atoms). It found 6 forms that the first hadn't, and missed 3. With a denser mesh (and a metal one layer thicker) or a wider sheet, the binding per atom of 12 clusters of four against free atoms moved by at most 0.09 eV (2%). Heaped less flat moved by at most 0.11 eV (10% of its mean size), but for one case whose new search missed the lowest heap, by 2.0 eV."], "members": [{"member": "2 atoms", "r²SCAN+rVV10": 1.6, "PBEsol": 1.53, "rev-vdW-DF2": 1.34}, {"member": "3 atoms", "note": "Its flat form's atoms differ in height by 1.2 Å, so that form isn't a level layer. Its own record lists doubts.", "r²SCAN+rVV10": 1.66, "PBEsol": 1.61, "rev-vdW-DF2": 1.45}, {"member": "4 atoms", "note": "Its flat form's atoms differ in height by 1.0 Å, so that form isn't a level layer. Its own record lists doubts.", "r²SCAN+rVV10": 1.38, "PBEsol": 1.32, "rev-vdW-DF2": 1.18}, {"member": "5 atoms", "note": "Its flat form's atoms differ in height by 1.0 Å, so that form isn't a level layer. Its own record lists doubts.", "r²SCAN+rVV10": 1.41, "PBEsol": 1.34, "rev-vdW-DF2": 1.23}, {"member": "6 atoms", "note": "Its flat form's atoms differ in height by 1.0 Å, so that form isn't a level layer. Its own record lists doubts.", "r²SCAN+rVV10": 1.22, "PBEsol": 1.14, "rev-vdW-DF2": 1.04}], "agreement": {"margin": 0.04, "all methods": {"on_each_member's_sign": {"agree": 5, "disagree": 0}, "on_each_pair's_order": {"agree": 9, "disagree": 0, "too_close_to_tell": 1}}, "PBEsol against r²SCAN+rVV10": {"on_each_member's_sign": {"agree": 5, "disagree": 0}, "on_each_pair's_order": {"agree": 9, "disagree": 0, "too_close_to_tell": 1}, "mean_difference": -0.066, "mean_absolute_difference_as_percent_of_the_mean_size": 4.5, "mean_absolute_difference_in_changes_between_members_as_percent_of_their_mean_size": 6.4}, "rev-vdW-DF2 against r²SCAN+rVV10": {"on_each_member's_sign": {"agree": 5, "disagree": 0}, "on_each_pair's_order": {"agree": 9, "disagree": 0, "too_close_to_tell": 1}, "mean_difference": -0.206, "mean_absolute_difference_as_percent_of_the_mean_size": 14.2, "mean_absolute_difference_in_changes_between_members_as_percent_of_their_mean_size": 17.3}}}, {"quantity": "heaped less flat, for the whole cluster (positive if flat is lower), in eV", "methods_and_checks": ["Slab DFT in our DFT code, on the lowest flat and heaped clusters that a search with learned potentials and DFT found. Each semilocal method relaxed those, and any hybrid's or VASP's values are single points. A positive binding is a gain. One that breaks or much stretches a bond of the slab counts as reacted, and is used only where no other was found, or where most clusters react. A cluster is heaped if an atom sits on top of others, or stands over 1.2 Å above one and clearly further from the slab, so an upright one counts. Any other is called flat, and can be tilted, puckered or even three-dimensional. Either may be a saddle. This method missed our own marks against measurements. In r²SCAN+rVV10, dimers' binding on metals had a median error of 47% (0.09 eV; always guessing the measured median gives 34%), too strong in 6 of 14, with the right sign in 10 of 11 changes over 0.1 eV. Lone atoms' binding, nearly all on metals, had a median error of 26% (0.53 eV; always guessing the measured median gives 15%), too strong in 21 of 26, with the right sign in 48 of 62 changes over 0.1 eV. Whether the flat cluster of six is the lower gave the observed wetting in 50 of 59 pairs, and wrongly said 'wets' in 9 and 'does not wet' in 0, while guessing that metals alone are wetted gets 50. No nitride, silica or passivated face was among these. The search can miss a form's lowest cluster, and the slab, its mesh or a sheet's cell can be too small. A search of twice the effort from another seed, on 25 random pairs whose surface mostly stays intact, ended over 0.1 eV lower for 8 of 129 structures and as much higher for 1 (by at most 1.2 eV, or 11% of that one's binding against free atoms). It found 6 forms that the first hadn't, and missed 3. With a denser mesh (and a metal one layer thicker) or a wider sheet, the binding per atom of 12 clusters of four against free atoms moved by at most 0.09 eV (2%). Heaped less flat moved by at most 0.11 eV (10% of its mean size), but for one case whose new search missed the lowest heap, by 2.0 eV."], "members": [{"member": "3 atoms", "note": "Its flat form's atoms differ in height by 1.2 Å, so that form isn't a level layer. Its own record lists doubts.", "r²SCAN+rVV10": -0.27, "PBEsol": -0.32, "rev-vdW-DF2": -0.22}, {"member": "4 atoms", "note": "Its flat form's atoms differ in height by 1.0 Å, so that form isn't a level layer. Its own record lists doubts.", "r²SCAN+rVV10": -0.59, "PBEsol": -0.62, "rev-vdW-DF2": -0.58, "HSE06+D3(BJ)": -0.47}, {"member": "5 atoms", "note": "Its flat form's atoms differ in height by 1.0 Å, so that form isn't a level layer. Its own record lists doubts.", "r²SCAN+rVV10": -0.21, "PBEsol": -0.36, "rev-vdW-DF2": -0.23}, {"member": "6 atoms", "note": "Its flat form's atoms differ in height by 1.0 Å, so that form isn't a level layer. Its own record lists doubts.", "r²SCAN+rVV10": -0.17, "PBEsol": -0.44, "rev-vdW-DF2": -0.24, "HSE06+D3(BJ)": 0.15}], "agreement": {"margin": 0.05, "all methods": {"on_each_member's_sign": {"agree": 3, "disagree": 1}, "on_each_pair's_order": {"agree": 3, "disagree": 1, "too_close_to_tell": 2}}, "PBEsol against r²SCAN+rVV10": {"on_each_member's_sign": {"agree": 4, "disagree": 0}, "on_each_pair's_order": {"agree": 3, "disagree": 1, "too_close_to_tell": 2}, "mean_difference": -0.125, "mean_absolute_difference_as_percent_of_the_mean_size": 40.3, "mean_absolute_difference_in_changes_between_members_as_percent_of_their_mean_size": 62.1}, "rev-vdW-DF2 against r²SCAN+rVV10": {"on_each_member's_sign": {"agree": 4, "disagree": 0}, "on_each_pair's_order": {"agree": 3, "disagree": 0, "too_close_to_tell": 3}, "mean_difference": -0.0075, "mean_absolute_difference_as_percent_of_the_mean_size": 12.1, "mean_absolute_difference_in_changes_between_members_as_percent_of_their_mean_size": 29.5}, "HSE06+D3(BJ) against r²SCAN+rVV10": {"on_each_member's_sign": {"agree": 1, "disagree": 1}, "on_each_pair's_order": {"agree": 1, "disagree": 0}, "mean_difference": 0.22, "mean_absolute_difference_as_percent_of_the_mean_size": 57.9, "mean_absolute_difference_in_changes_between_members_as_percent_of_their_mean_size": 47.6}}}]}